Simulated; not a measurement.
{"formula": "BaAu10Al2", "space_group": "Fmmm", "property": "orbital make-up of the electronic states", "method": {"name": "r²SCAN, with Löwdin's projections of the states", "program": "our DFT code", "known_error": "In our tests on 61 crystals, our DFT code and VASP agreed within 0.05 eV on a centre and 1 point on a share nine times in ten, but another choice of orbitals often changes a share by 10 to 60% of itself, and typically moves a centre by 0.1 eV, or by 0.3 for an early metal's d and 0.7 for a metal's p."}, "notes": ["Our DFT code projects the states on free atoms' orbitals, made orthogonal by Löwdin's method, and our own script averages over energy, so counts and shares are approximate.", "A shell's centre is the mean energy of the middle 80% of its filled states, over all its element's atoms, and its marks are the means around their 10% and 90% points. Its count includes its share of the bonds, so a formally empty shell has one too.", "Energies are from the Fermi level, and states are counted down to −12 eV, or −17 for Ba 5p and Al 3p. A shell may have gaps between its marks, so its centre is a mean and needn't be a level. Weight in a distant band can pull a mark far out, and the centre too.", "Densities of states are of both spins, and are converged to about 5%, except beside narrow peaks and in dips. Those at the Fermi level are averaged over about 0.1 eV, so beside a steep edge they take in its tail.", "The empty d shell of Ba is projected on for the shares, and not for the counts.", "The d shell of Ba is wide enough to take in part of the neighbours' states, so its weight at the Fermi level can be too high.", "These states are calculated without spin–orbit coupling, which would split Au 5d and Ba 5p."], "caution": "Some of these results are doubtful; see the notes after them.", "values": {"filled_shells": {"Ba 5p": {"electrons_per_atom": 6.0, "centre_eV": -13.6, "lower_mark_eV": -13.7, "upper_mark_eV": -12.5}, "Au 5d": {"electrons_per_atom": 9.7, "centre_eV": -4.71, "lower_mark_eV": -6.4, "upper_mark_eV": -3.0}, "Al 3p": {"electrons_per_atom": 2.6, "centre_eV": -4.66, "lower_mark_eV": -8.3, "upper_mark_eV": -0.9}}, "states_at_the_fermi_level_per_eV_per_atom": 0.23, "mean_states_per_eV_per_atom_in_ranges_from_the_fermi_level": {"−1.5 to 0 eV": 0.26, "−0.3 to 0 eV": 0.19, "0 to 0.3 eV": 0.3, "0 to 1.5 eV": 0.34}, "shares_at_the_fermi_level_percent": {"Au 5d": 19, "Al 3p": 15, "Ba 5d": 8, "the rest": 58}, "states_at_the_fermi_level_per_eV_per_atom_of_its_element": {"Ba 5d": 0.25, "Au 5d": 0.057, "Al 3p": 0.23}}, "structure": {"cell": {"a": 5.507, "b": 12.305, "c": 14.884}, "sites": [["Ba", "4a", 0, 0, 0], ["Au", "8e", 0.25, 0.25, 0], ["Au", "16m", 0, 0.115, 0.3737], ["Au", "16m", 0, 0.1613, 0.1748], ["Al", "8d", 0.25, 0, 0.25]], "relaxed_in": "r²SCAN", "starting_structure": "a guess, made by putting other elements into a known structure and scaling its cell"}, "ground_state": {"method": "r²SCAN", "program": "our DFT code", "energy_above_hull_meV_per_atom": 18, "magnetic_order": "none"}, "notes_on_the_results": {"notes": ["Within 1.5 eV of the Fermi level the density of states, per eV and atom and averaged over about 0.1 eV, is highest (0.40) at +1.35 eV. Within 1.5 eV of the Fermi level it is lowest (0.18) at −0.25 eV.", "The rest of the states lies in shells that aren't named, such as most elements' outer s, or in no orbital, as between the atoms. At the Fermi level it is so large that the named shells are a poor description. Most metals' empty p shells aren't projected on, so their neighbours' counts and shares take in part of that weight."]}, "run_times": {"this_property": ["Our DFT code, r²SCAN single point with density of states, 2 runs (13 atoms, 8×8×8 k-mesh, 14×14×14 k-mesh for the density of states): 1.7 to 2.3 min each on 16 vCPUs (Intel Xeon).", "Of these, the runs added for the analysis of the shells (methods run: r²SCAN) used 37 vCPU-minutes.", "Of these, the runs added for the analysis of the Fermi level (methods run: r²SCAN) used 28 vCPU-minutes.", "A calculation may also rest on runs that weren't added for it."]}}